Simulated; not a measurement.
{"property": "how strain changes a point defect's energies", "host": "α-quartz", "formula": "SiO2", "defect": "As on a site of Si paired with Sn on a site of Si", "symbol": "As_Si–Sn_Si", "method": "Plane-wave PAW DFT, in a supercell of 144 sites with one k-point away from Γ, Gaussian smearing of 0.01 eV and no symmetry, at 0 K and without vibrations, dispersion or spin–orbit coupling. Each charge starts from its own lowest site, structure and spin, which a search of many sites, rebonded shapes and random moves had found in r²SCAN and HSE06, without strain and with an older build. HSE06 relaxed the atoms to 0.005 eV/Å without strain, and to 0.01 at each strain of the series. DD-r²SCAN and r²SCAN each moved the atoms again, without strain. Each method has its own lattice and elastic constants, and its cutoff's middle is 510 eV in HSE06, 570 eV in DD-r²SCAN and 570 eV in r²SCAN. DD-r²SCAN is a dielectric-dependent global hybrid on r²SCAN, whose 41.7% of exact exchange is the inverse of r²SCAN's optical permittivity. G₀W₀ gives only the slope of the host's gap, on r²SCAN's orbitals and lattice and among 4×4×2 k-points, and warned that its gap or screening isn't converged. Each relaxed cell was searched for lower electronic states. A strained one starts from the unstrained structure and magnetic order, so another form may come lower under strain. Dipoles come from the stress less the perfect supercell's, averaged over the defect's own symmetry. Charged formation energies have Kumagai and Oba's correction, with r²SCAN's static permittivity and its slope in the strain. Their dipoles take the band edge's own slope, in place of the program's estimated offset.", "known_error": "Against measurements, and as a share of their mean size, HSE06 missed the volumes of 12 dopants in Si, Ge, GaAs and diamond by 20% on average, the pressure shifts of 16 levels in Si, Ge, GaAs and InP by 19%, and the traceless dipoles of 6 defects in Si and diamond by 26%, with every clear sign right. Most of those levels' shifts are largely the band's own. No other host was checked, and so no oxide or nitride.", "definitions": "Strain and stress are positive in tension. The conventional cell's a lies along x and its b in the plane of x and y, and tensors are listed as xx, yy, zz, yz, xz and xy. The elastic dipole is minus the formation energy's slope in the strain, with the atoms' chemical potentials fixed. The relaxation volume is that energy's slope in the pressure, where 1 Å³ is 6.24 meV/GPa. It's the crystal's change of volume at a fixed number of sites. An atom's listed neighbours are only its nearest, and may leave out bonds that are over about a tenth longer. A charged defect's values depend on where its electrons go, and have the Fermi level tied to the valence band's top unless they name the conduction band. Where a strain splits either edge, dipoles and slopes take its mean, while the series takes the highest valence state and the lowest conduction one. Under biaxial strain the crystal is a film on the named plane with a free face, and under uniaxial stress a bar along the named direction with free sides, both by linear elasticity. Slopes are for the printed orientation under each equivalent plane or direction. The series takes at each sign the one that lowers the energy most, as if the defect could turn. The values hold only for the printed form and its copies under the host's symmetry. Any form on an unlike site or along an unlike bond wasn't strained, though it can lie close in energy and have slopes of the other sign.", "notes": ["In this host relaxation volumes, and the slopes that follow from them, can depend on the supercell's size. In r²SCAN a larger supercell changed 5 of 14 tested states' relaxation volumes in this host by 12 to 26%.", "A charged state's volume from the pressure series' energies is rough in this host. A level that involves a strongly relaxed state can depend on the cell. ", "By the search it can also take the charge -1, at which it wasn't strained."], "host_crystal": {"space_group": "P3_221", "a_b_c_Å": {"HSE06": [4.982, 4.982, 5.467], "DD-r²SCAN": [4.904, 4.904, 5.392], "r²SCAN": [4.919, 4.919, 5.416]}, "volume_per_atom_Å3": {"HSE06": 13.06, "DD-r²SCAN": 12.48, "r²SCAN": 12.61}, "bulk_modulus_GPa": {"HSE06": 32, "DD-r²SCAN": 36, "r²SCAN": 38}, "elastic_constants_in_HSE06_GPa": {"C11": 87, "C12": -3, "C13": 7, "C14": 20, "C24": -20, "C33": 94, "C44": 55, "C56": 20, "C66": 45}, "band_gap_eV": {"HSE06": 7.7, "DD-r²SCAN": 10.63, "r²SCAN": 6.61}, "gap_under_pressure_meV_per_GPa": {"HSE06": 105.0, "DD-r²SCAN": 129.0, "r²SCAN": 93.1, "G₀W₀": 77.2}, "dipole_to_add_per_unit_charge_for_the_conduction_band_in_HSE06_eV": [3.5, 3.5, 3.0, 0.0, 0.0, 0.0]}, "states": [{"charge": 1, "net_spin_μB": 0, "structure_in_HSE06": {"point_group_within_0.1_Å": "1", "in_words": "One Sn has 4 O at 1.88 to 1.98 Å, and lies 0.25 Å from a site of Si, which in the perfect crystal has 4 neighbours at a mean 1.61 Å. One As has 4 O at 1.65 to 1.67 Å, and lies on a site of Si, which in the perfect crystal has 4 neighbours at a mean 1.61 Å. The host's other largest moves are O by 0.45 Å and O by 0.44 Å.", "nearest_atoms_Å": ["Sn -0.86 1.07 -0.99", "As 0.81 -1.11 0.99", "O 0.30 0.38 0.45", "O 2.34 -0.87 1.57", "O -0.23 -1.67 2.18", "O 0.83 -2.23 -0.25", "O -1.94 2.37 -0.15", "O -1.92 -0.39 -1.55", "O 0.38 1.68 -2.28"]}, "Bader_charges_and_volumes_in_HSE06": "Sn +2.63 e and 12.6 Å³; As +3.06 e and 7.2 Å³; the perfect host's O -1.68 e and 18.2 Å³; the perfect host's Si +3.35 e and 2.7 Å³", "elastic_dipole_eV": {"HSE06": [-3.3, 4.4, 1.2, 0.2, -0.6, 0.4], "DD-r²SCAN": [-2.9, 5.3, 2.3, 0.3, -0.7, 0.3], "r²SCAN": [-2.4, 5.1, 3.0, 0.5, -0.9, 0.5]}, "relaxation_volume_Å3": {"HSE06": 3.9, "DD-r²SCAN": 6.8, "r²SCAN": 7.6}, "relaxation_volume_with_the_Fermi_level_at_the_conduction_band_Å3": {"HSE06": 20.7, "DD-r²SCAN": 27.4, "r²SCAN": 22.5}, "slopes_of_the_formation_energy": {"meV_per_%_of_biaxial_strain": {"(0 0 1)": {"HSE06": -10, "DD-r²SCAN": -20, "r²SCAN": -20}}, "meV_per_%_of_strain_under_uniaxial_stress": {"[1 0 0]": {"HSE06": 36, "DD-r²SCAN": 39, "r²SCAN": 37}, "[1 1 0]": {"HSE06": -31, "DD-r²SCAN": -38, "r²SCAN": -39}, "[0 1 0]": {"HSE06": -20, "DD-r²SCAN": -27, "r²SCAN": -24}}}}], "agreement_of_the_methods": "Each of the defect's volumes and slopes has 3 methods. Of the 6 that aren't close to zero, they agree on every sign, and their range is a median 25% of the largest size.", "series_in_HSE06": {"hydrostatic_pressure": {"volume_change_%": [-1.5, 0.0, 1.5], "pressure_GPa": [0.52, 0.0, -0.45], "band_gap_eV": [7.754, 7.702, 7.649], "charge_+1": {"change_in_formation_energy_meV": [17, 0, -8], "the_same_at_the_conduction_band_meV": [69, 0, -61], "mean_distance_from_Sn_to_its_4_nearest_O_Å": [1.913, 1.913, 1.913], "mean_distance_from_As_to_its_4_nearest_O_Å": [1.666, 1.666, 1.666]}}, "biaxial_strain_on_(0 0 1)": {"strain_%": [-2.0, -1.0, 0.0, 1.0, 2.0], "stress_GPa": [-1.82, -0.88, 0.0, 0.78, 1.53], "volume_change_per_unit_strain": 1.85, "band_gap_eV": [7.834, 7.768, 7.702, 7.633, 7.55], "rise_of_the_valence_top_beyond_its_mean_slope_meV": [-1, -1, 0, 4, 21], "charge_+1": {"change_in_formation_energy_meV": [31, 14, 0, -7, 5], "the_same_at_the_conduction_band_meV": [163, 80, 0, -77, -147], "mean_distance_from_Sn_to_its_4_nearest_O_Å": [1.912, 1.912, 1.913, 1.913, 1.914], "mean_distance_from_As_to_its_4_nearest_O_Å": [1.666, 1.666, 1.666, 1.666, 1.666]}}, "uniaxial_stress_along_[1 0 0]_unless_another_is_named": {"strain_%": [-1.0, 0.0, 1.0], "stress_GPa": [-0.8, 0.0, 0.8], "volume_change_per_unit_strain": 0.89, "band_gap_eV": [7.733, 7.702, 7.657], "rise_of_the_valence_top_beyond_its_mean_slope_meV": [0, 0, 13], "charge_+1": {"direction": ["[1 0 0]", null, "[1 1 0]"], "change_in_formation_energy_meV": [-36, 0, -21], "the_same_at_the_conduction_band_meV": [-5, 0, -66], "mean_distance_from_Sn_to_its_4_nearest_O_Å": [1.913, 1.913, 1.914], "mean_distance_from_As_to_its_4_nearest_O_Å": [1.666, 1.666, 1.666]}}}, "run_times": ["HSE06 relaxation and search for lower states of the perfect supercell, in the DFT code (144 atoms): 24 s on one H200.", "HSE06 relaxation and search for lower states, in the DFT code (144 atoms): 29 s on one H100.", "HSE06 relaxations and searches for lower states under strain of the perfect supercell, in the DFT code, 2 runs (144 atoms): 36 to 37 s each on one H100.", "HSE06 relaxations and searches for lower states under strain of the perfect supercell, in the DFT code, 2 runs (144 atoms): 39 to 68 s each on one H200.", "HSE06 relaxations and searches for lower states under strain, in the DFT code (144 atoms): 155 s on one H100.", "DD-r²SCAN relaxation and search for lower states of the perfect supercell, in the DFT code (144 atoms): 47 s on one H200.", "DD-r²SCAN relaxation and search for lower states, in the DFT code (144 atoms): 40 s on one H100.", "r²SCAN relaxation and search for lower states of the perfect supercell, in the DFT code (144 atoms): 97 s on 8 vCPUs (AMD EPYC).", "r²SCAN relaxation and search for lower states, in the DFT code (144 atoms): 138 s on 8 vCPUs (AMD EPYC 9755)."]}